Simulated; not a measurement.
{"material": "P-6m2 TaN(10-11) on R-3m NaErS₂(10-14)", "family": "metals on semiconductors and insulators", "design": {"substrate": "NaErS2", "film": "TaN P-6m2", "fit": 1}, "method": "One abrupt interface between two stoichiometric slabs in vacuum, at 0 K, with the film strained to the substrate. Indices are on the axes of each space group's standard setting. Each crystal was relaxed beforehand in r²SCAN+rVV10 in VASP. The learned potential PET-MAD ranked its faces and endings, and with D3 chose the arrangement, and but for magnetic metals and some other magnets set the film's thinning and inner displacements and each slab's far face, which DFT holds as they are. r²SCAN+rVV10 in our DFT code (PAW, 480 eV, dipole correction) relaxed up to 6 Å on each side of the interface, and the same atoms of each slab alone, for up to three pairs of endings. The values are those of the pair with the highest work of separation less the cost of its two cuts, which is the potential's less what the bare slabs gain in DFT. Band edges are those of the unstrained bulk crystals in HSE06, plus any spin–orbit shift from r²SCAN in VASP, lined up by the atoms' potentials in each slab's middle, and followed to the interface along any field there.", "check_against_measurements": {"summary": "The barriers were compared with published measurements on 249 pairs, whatever face was measured and with a pair's two barriers related by its measured gap, and were 0.45 eV off for electrons and 0.53 for holes (root mean square), with the largest misses on wide gaps. Their differences between two substrates under one metal beat predicting none, though for electrons only narrowly without the gaps of over 5 eV, but those between two metals on one substrate didn't: they were 0.44 eV off against 0.38, though 70% of those measured at 0.2 eV or more had the right sign. The works were compared with those of 62 pairs, mostly from liquid drops on ceramics or glass and then raised by 28% (the median by which the solid metals' calculated surface energies exceed their liquids' measured surface tensions), and were 0.76 J/m² too high on average, most of all on nitrides, SiC and diamond, and their differences were worse than predicting none (1.04 against 0.54 J/m²). The dipole is unchecked. Where two metals' barriers were calculated to differ by 0.65 eV or more, the measured difference was typically a third of that, so a ranking of metals is the calculation's, and may not hold in real contacts. The 25 electron barriers that were calculated at 0.6 eV or less, with 1.5 eV or more for holes, were 0.5 eV too low on average. About a fifth of the library was added after this comparison: most of its magnets, ordered alloys and semimetals, every crystal of over 24 atoms, and those with Pr, Nd or a noble gas. Eleven electron barriers with those metals, seven of them Cr's, were then 0.77 eV off, or 0.43 without Cr on BN, which was 2.2 eV too low. Three more were stopped unfinished.", "properties": {"electron barrier": {"bar": "missed, with an error in a change of substrate of 0.63 eV, against a bar of 0.40 and 1.31 for predicting no change", "least_change_taken_as_resolved": "0.65 eV"}, "hole barrier": {"bar": "missed, with an error in a change of substrate of 0.80 eV, against a bar of 0.40 and 1.71 for predicting no change", "least_change_taken_as_resolved": "0.8 eV"}}, "failed": {"a barrier's change between two metals on one substrate": "an error of 0.44 eV, against a bar of 0.40 and 0.38 for predicting no change", "work of separation": "an error in a change of 1.04 J/m², against a bar of 0.45 and 0.54 for predicting no change"}}, "known_limit": "Against measurements of liquid metals on crystals with a gap, this method's works of separation did worse than predicting no change. They are those of ideal, clean faces, and can be many times the measured ones, above all on diamond, SiC and nitrides. Where our DFT code holds a lanthanide's 4f shell in the core, it uses pslibrary's PAW files with an added f projector. That projector was set by agreement with VASP, so a repeat in VASP isn't wholly independent.", "warnings": ["The 4f electrons of Er are held in the core, as for a trivalent atom, by pslibrary's PAW files with an added f projector that was set by agreement with VASP.", "Nothing tests how far the two crystals would react in time, or whether this interface could be grown. Other faces, endings or oxygen contents can give very different values."], "substrate": {"formula": "NaErS2", "space_group": "R-3m", "lattice_lengths_A": [3.914, 3.914, 19.637], "face": "(10-14)", "cells_in_the_ending": 1, "outer_planes_before_relaxing": "NaErS₂, NaErS₂ at 2.9 Å", "on_the_relaxed_bare_face": "each element's outermost atom lies at a depth of 0.0 Å for S, 0.1 Å for Na and 0.3 Å for Er", "hse06_gap_eV": 3.14, "r2scan_rvv10_gap_without_spin_orbit_coupling_eV": 2.64, "spin_orbit_coupling_included": true, "bare_ionisation_energy_eV": 5.76, "bare_electron_affinity_eV": 2.62}, "film": {"formula": "TaN", "space_group": "P-6m2", "lattice_lengths_A": [2.931, 2.931, 2.881], "face": "(10-11)", "cells_in_the_ending": 1, "outer_planes_before_relaxing": "Ta, N at 0.3 Å, Ta at 1.9 Å, N at 2.2 Å", "on_the_relaxed_bare_face": "each element's outermost atom lies at a depth of 0.0 Å for Ta and 0.3 Å for N", "note": "The lattice lengths are the unstrained crystal's, and the bare levels the strained film's.", "bare_work_function_eV": 4.21}, "fit": "8 cells of TaN(10-11) on 3 of NaErS₂(10-14), with [10-1-2] along [20-2-1], in 93.4 Å² and 196 atoms; the film is strained by +3.6% and +0.2% in the plane and −0.8% along its normal", "values": {"electron_barrier_eV": 0.4, "hole_barrier_eV": 2.74, "work_of_separation_J_per_m2": 2.36, "shortest_distance_across_A": 2.48, "interface_dipole_eV": 1.19}, "standard_errors": {}, "definitions": {"electron_barrier_eV": "The substrate's conduction edge less the Fermi level.", "hole_barrier_eV": "The Fermi level less the substrate's valence edge.", "work_of_separation_J_per_m2": "The energy to part the interface into two relaxed slabs, with the film still strained.", "shortest_distance_across_A": "The shortest distance between an atom of the substrate and one of the film.", "interface_dipole_eV": "How far joining raises the film's levels against the substrate's, from where a common vacuum level puts them."}, "search": ["the learned potential PET-MAD, with D3's dispersion, relaxed 32 placings, and has a work of separation of 2.37 J/m² for this one", "NaErS₂ ends, before relaxing and in one cell of its face, in NaErS₂, NaErS₂ at 2.9 Å", "TaN ends, before relaxing and in one cell of its face, in Ta, N at 0.3 Å, Ta at 1.9 Å, N at 2.2 Å", "the potential has no spin, and was given Y in place of Er"], "other_endings": [], "bonding": "shortest distance across 2.48 Å (Ta–S, the film's atom first); contacts within 1.17 times their covalent radii and 0.7 Å of both atoms' shortest: Ta–S 9.6 per nm² at 2.48–2.68 Å, N–Er 3.2 per nm² at 2.48–2.55 Å, Ta–Er 4.3 per nm² at 3.06–3.07 Å, Ta–Na 1.1 per nm² at 3.17 Å", "structure": {"cell_A": [[0.0, 7.954, 0.0], [-11.742, 0.0, 0.0], [0.0, 0.0, 44.8]], "symbols": "S Na Er S S Na Er S S Na Er S S Na Er S S Na Er S S Na Er S S Na Er S S Na Er S S Na Er S S Na Er S S Na Er S S Na Er S S Na Er S S Na Er S S Na Er S S Na Er S S Na Er S S Na Er S S Na Er S S Na Er S S Na Er S N Ta N Ta N Ta N Ta N Ta N Ta N Ta N Ta N Ta N Ta N Ta N Ta N Ta N Ta N Ta N Ta N Ta N Ta N Ta N Ta N Ta N Ta N Ta N Ta N Ta N Ta N Ta N Ta N Ta N Ta N Ta N Ta N Ta N Ta N Ta N Ta N Ta N Ta N Ta N Ta N Ta N Ta N Ta N Ta N Ta N Ta N Ta N Ta N Ta N Ta N Ta N Ta N Ta N Ta N Ta N Ta", "substrate_atoms": 84, "positions_from_the_learned_potential_A": [[-5.87, 6.4, 7.01], [-7.83, 4.33, 7.13], [-7.83, 0.22, 7.3], [-5.87, 2.15, 7.21], [-7.83, 0.38, 9.94], [-5.87, 6.24, 9.94], [-5.87, 2.31, 9.95], [-7.83, 4.18, 10.04], [-5.87, 2.35, 12.71], [-7.83, 0.25, 12.79], [-7.83, 4.23, 12.79], [-5.87, 6.1, 12.87], [-7.83, 4.28, 15.5], [-5.87, 2.18, 15.58], [-5.87, 6.15, 15.58], [-7.83, 0.07, 15.66], [-5.87, 6.21, 18.29], [-7.83, 4.1, 18.37], [-7.83, 0.13, 18.37], [-5.87, 2.0, 18.45], [-7.85, 0.16, 21.13], [-5.86, 6.02, 21.14], [-5.9, 2.07, 21.16], [-7.83, 3.95, 21.36], [-6.02, 2.0, 23.91], [-7.84, 7.85, 23.86], [-7.84, 4.13, 24.2], [-5.62, 5.86, 24.27], [-1.95, 6.4, 7.01], [-3.91, 4.33, 7.13], [-3.91, 0.22, 7.3], [-1.96, 2.15, 7.21], [-3.91, 0.38, 9.94], [-1.96, 6.24, 9.94], [-1.96, 2.31, 9.95], [-3.91, 4.18, 10.04], [-1.96, 2.35, 12.71], [-3.91, 0.25, 12.79], [-3.91, 4.23, 12.79], [-1.96, 6.1, 12.87], [-3.91, 4.28, 15.5], [-1.96, 2.18, 15.58], [-1.96, 6.15, 15.58], [-3.91, 0.07, 15.66], [-1.96, 6.21, 18.29], [-3.91, 4.1, 18.37], [-3.91, 0.13, 18.37], [-1.96, 2.0, 18.45], [-3.92, 0.16, 21.13], [-1.97, 6.01, 21.14], [-1.94, 2.07, 21.16], [-3.92, 3.94, 21.27], [-1.81, 2.0, 23.91], [-3.91, 0.14, 23.84], [-3.91, 3.73, 24.0], [-2.2, 5.86, 24.27], [-9.78, 6.4, 7.01], [-11.74, 4.33, 7.13], [-11.74, 0.22, 7.3], [-9.78, 2.15, 7.21], [-11.74, 0.38, 9.94], [-9.79, 6.24, 9.94], [-9.79, 2.31, 9.95], [-0.0, 4.18, 10.04], [-9.78, 2.35, 12.71], [-11.74, 0.25, 12.79], [-11.74, 4.23, 12.79], [-9.78, 6.1, 12.87], [-11.74, 4.28, 15.5], [-9.78, 2.18, 15.58], [-9.78, 6.15, 15.58], [-11.74, 0.07, 15.66], [-9.78, 6.21, 18.29], [-11.74, 4.1, 18.37], [-11.74, 0.13, 18.37], [-9.78, 2.0, 18.45], [-11.73, 0.16, 21.13], [-9.79, 6.0, 21.05], [-9.79, 2.08, 21.18], [-0.0, 3.95, 21.36], [-9.79, 1.98, 24.22], [-11.74, 7.84, 23.86], [-11.73, 4.13, 24.2], [-9.79, 5.94, 23.76], [-9.79, 1.09, 37.79], [-8.32, 7.57, 37.54], [-9.79, 6.94, 36.0], [-9.79, 1.27, 35.7], [-8.33, 0.73, 34.09], [-9.79, 7.01, 33.81], [-8.33, 6.48, 32.24], [-8.33, 0.81, 31.92], [-9.79, 0.28, 30.36], [-8.32, 6.54, 30.05], [-8.32, 2.05, 28.5], [-9.79, 0.32, 28.14], [-8.3, 7.79, 26.6], [-6.87, 6.13, 26.38], [-11.26, 5.06, 37.79], [-9.79, 3.59, 37.54], [-11.26, 2.96, 36.0], [-11.26, 5.24, 35.7], [-9.79, 4.71, 34.09], [-11.26, 3.03, 33.81], [-9.79, 2.5, 32.24], [-9.79, 4.78, 31.92], [-11.26, 4.26, 30.36], [-9.79, 2.57, 30.04], [-9.79, 6.04, 28.5], [-11.25, 4.34, 28.12], [-9.79, 3.86, 26.57], [-8.34, 2.04, 26.35], [-0.99, 1.09, 37.79], [-11.26, 7.57, 37.54], [-0.99, 6.94, 36.0], [-0.99, 1.27, 35.7], [-11.26, 0.73, 34.09], [-0.99, 7.01, 33.81], [-11.26, 6.48, 32.24], [-11.26, 0.81, 31.92], [-0.99, 0.29, 30.37], [-11.26, 6.54, 30.05], [-11.26, 2.05, 28.5], [-0.99, 0.36, 28.16], [-11.28, 7.79, 26.6], [-9.79, 6.07, 26.26], [-2.46, 5.06, 37.79], [-0.98, 3.59, 37.54], [-2.45, 2.96, 36.0], [-2.45, 5.24, 35.7], [-0.99, 4.71, 34.09], [-2.45, 3.03, 33.81], [-0.99, 2.5, 32.24], [-0.99, 4.78, 31.92], [-2.45, 4.27, 30.35], [-0.99, 2.58, 30.05], [-0.99, 6.03, 28.51], [-2.46, 4.33, 28.1], [-0.95, 3.84, 26.56], [-11.23, 2.04, 26.35], [-3.92, 1.09, 37.79], [-2.45, 7.57, 37.54], [-3.92, 6.94, 36.0], [-3.92, 1.27, 35.7], [-2.45, 0.73, 34.09], [-3.92, 7.01, 33.81], [-2.45, 6.48, 32.24], [-2.45, 0.81, 31.92], [-3.92, 0.28, 30.37], [-2.46, 6.54, 30.04], [-2.45, 2.08, 28.5], [-3.92, 0.36, 28.15], [-2.46, 7.84, 26.65], [-0.96, 6.13, 26.38], [-5.39, 5.06, 37.79], [-3.92, 3.59, 37.54], [-5.39, 2.96, 36.0], [-5.39, 5.24, 35.7], [-3.92, 4.71, 34.09], [-5.39, 3.03, 33.81], [-3.92, 2.5, 32.24], [-3.92, 4.78, 31.92], [-5.39, 4.27, 30.35], [-3.92, 2.58, 30.05], [-3.92, 6.01, 28.46], [-5.38, 4.32, 28.1], [-3.92, 3.85, 26.53], [-2.46, 2.06, 26.31], [-6.86, 1.09, 37.79], [-5.39, 7.57, 37.54], [-6.86, 6.94, 36.0], [-6.86, 1.27, 35.7], [-5.39, 0.73, 34.09], [-6.86, 7.01, 33.81], [-5.39, 6.48, 32.24], [-5.39, 0.81, 31.92], [-6.86, 0.29, 30.37], [-5.39, 6.54, 30.04], [-5.39, 2.08, 28.5], [-6.85, 0.36, 28.16], [-5.38, 7.85, 26.65], [-3.92, 6.14, 26.25], [-8.33, 5.06, 37.79], [-6.85, 3.59, 37.54], [-8.33, 2.96, 36.0], [-8.32, 5.24, 35.7], [-6.86, 4.71, 34.09], [-8.33, 3.03, 33.81], [-6.86, 2.5, 32.24], [-6.86, 4.78, 31.92], [-8.33, 4.26, 30.36], [-6.86, 2.58, 30.05], [-6.85, 6.03, 28.51], [-8.33, 4.34, 28.12], [-6.89, 3.84, 26.56], [-5.37, 2.06, 26.31]], "relaxed_positions_A": [[-5.87, 6.4, 7.01], [-7.83, 4.33, 7.13], [-7.83, 0.22, 7.3], [-5.87, 2.15, 7.21], [-7.83, 0.38, 9.94], [-5.87, 6.24, 9.94], [-5.87, 2.31, 9.95], [-7.83, 4.18, 10.04], [-5.87, 2.35, 12.71], [-7.83, 0.25, 12.79], [-7.83, 4.23, 12.79], [-5.87, 6.1, 12.87], [-7.83, 4.28, 15.5], [-5.87, 2.18, 15.58], [-5.87, 6.15, 15.58], [-7.83, 0.07, 15.66], [-5.87, 6.21, 18.29], [-7.83, 4.1, 18.37], [-7.83, 0.13, 18.37], [-5.87, 2.0, 18.45], [-7.84, 0.2, 21.07], [-5.87, 6.01, 21.16], [-5.89, 2.09, 21.15], [-7.82, 3.94, 21.33], [-6.01, 2.03, 23.86], [-7.86, 7.85, 23.79], [-7.88, 4.12, 24.19], [-5.65, 5.85, 24.21], [-1.95, 6.4, 7.01], [-3.91, 4.33, 7.13], [-3.91, 0.22, 7.3], [-1.96, 2.15, 7.21], [-3.91, 0.38, 9.94], [-1.96, 6.24, 9.94], [-1.96, 2.31, 9.95], [-3.91, 4.18, 10.04], [-1.96, 2.35, 12.71], [-3.91, 0.25, 12.79], [-3.91, 4.23, 12.79], [-1.96, 6.1, 12.87], [-3.91, 4.28, 15.5], [-1.96, 2.18, 15.58], [-1.96, 6.15, 15.58], [-3.91, 0.07, 15.66], [-1.96, 6.21, 18.29], [-3.91, 4.1, 18.37], [-3.91, 0.13, 18.37], [-1.96, 2.0, 18.45], [-3.91, 0.19, 21.06], [-1.96, 6.01, 21.16], [-1.94, 2.09, 21.15], [-3.91, 3.94, 21.27], [-1.82, 2.03, 23.86], [-3.92, 0.15, 23.75], [-3.92, 3.74, 24.0], [-2.18, 5.85, 24.21], [-9.78, 6.4, 7.01], [-11.74, 4.33, 7.13], [-11.74, 0.22, 7.3], [-9.78, 2.15, 7.21], [-11.74, 0.38, 9.94], [-9.79, 6.24, 9.94], [-9.79, 2.31, 9.95], [-0.0, 4.18, 10.04], [-9.78, 2.35, 12.71], [-11.74, 0.25, 12.79], [-11.74, 4.23, 12.79], [-9.78, 6.1, 12.87], [-11.74, 4.28, 15.5], [-9.78, 2.18, 15.58], [-9.78, 6.15, 15.58], [-11.74, 0.07, 15.66], [-9.78, 6.21, 18.29], [-11.74, 4.1, 18.37], [-11.74, 0.13, 18.37], [-9.78, 2.0, 18.45], [-11.73, 0.2, 21.07], [-9.79, 6.0, 21.05], [-9.79, 2.11, 21.19], [-0.01, 3.94, 21.33], [-9.79, 2.07, 24.14], [-11.71, 7.85, 23.79], [-11.7, 4.12, 24.19], [-9.79, 5.94, 23.73], [-9.79, 1.06, 37.78], [-8.32, 7.54, 37.53], [-9.79, 6.91, 35.99], [-9.79, 1.24, 35.68], [-8.32, 0.7, 34.08], [-9.79, 6.98, 33.8], [-8.32, 6.45, 32.23], [-8.32, 0.77, 31.91], [-9.79, 0.24, 30.34], [-8.33, 6.5, 30.04], [-8.32, 2.0, 28.46], [-9.79, 0.27, 28.14], [-8.31, 7.75, 26.57], [-6.89, 6.07, 26.34], [-11.26, 5.03, 37.78], [-9.79, 3.56, 37.53], [-11.26, 2.93, 35.99], [-11.26, 5.21, 35.68], [-9.79, 4.67, 34.08], [-11.26, 3.0, 33.8], [-9.79, 2.47, 32.23], [-9.79, 4.75, 31.91], [-11.26, 4.22, 30.34], [-9.79, 2.53, 30.03], [-9.79, 5.99, 28.45], [-11.25, 4.28, 28.12], [-9.79, 3.78, 26.58], [-8.38, 1.99, 26.34], [-0.98, 1.06, 37.78], [-11.25, 7.54, 37.53], [-0.98, 6.91, 35.99], [-0.98, 1.24, 35.68], [-11.26, 0.7, 34.08], [-0.98, 6.98, 33.8], [-11.26, 6.45, 32.23], [-11.26, 0.77, 31.91], [-0.99, 0.24, 30.35], [-11.25, 6.5, 30.04], [-11.26, 2.0, 28.46], [-0.99, 0.3, 28.15], [-11.27, 7.75, 26.57], [-9.79, 6.03, 26.23], [-2.45, 5.03, 37.78], [-0.98, 3.56, 37.53], [-2.45, 2.93, 35.99], [-2.45, 5.21, 35.68], [-0.98, 4.67, 34.08], [-2.45, 3.0, 33.8], [-0.98, 2.47, 32.23], [-0.98, 4.75, 31.91], [-2.45, 4.22, 30.32], [-0.99, 2.54, 30.03], [-0.98, 5.97, 28.47], [-2.46, 4.28, 28.08], [-0.93, 3.79, 26.53], [-11.2, 1.99, 26.34], [-3.92, 1.06, 37.78], [-2.45, 7.54, 37.53], [-3.92, 6.91, 35.99], [-3.92, 1.24, 35.68], [-2.45, 0.7, 34.08], [-3.92, 6.98, 33.8], [-2.45, 6.45, 32.23], [-2.45, 0.77, 31.91], [-3.92, 0.24, 30.35], [-2.45, 6.5, 30.03], [-2.46, 2.02, 28.45], [-3.92, 0.3, 28.17], [-2.48, 7.8, 26.63], [-0.94, 6.07, 26.34], [-5.39, 5.03, 37.78], [-3.91, 3.56, 37.53], [-5.39, 2.93, 35.99], [-5.39, 5.21, 35.68], [-3.92, 4.67, 34.08], [-5.39, 3.0, 33.8], [-3.92, 2.47, 32.23], [-3.92, 4.75, 31.91], [-5.38, 4.22, 30.32], [-3.92, 2.54, 30.03], [-3.92, 5.97, 28.42], [-5.38, 4.28, 28.08], [-3.92, 3.8, 26.48], [-2.49, 2.0, 26.28], [-6.86, 1.06, 37.78], [-5.38, 7.54, 37.53], [-6.85, 6.91, 35.99], [-6.85, 1.24, 35.68], [-5.39, 0.7, 34.08], [-6.85, 6.98, 33.8], [-5.39, 6.45, 32.23], [-5.39, 0.77, 31.91], [-6.85, 0.24, 30.35], [-5.39, 6.5, 30.03], [-5.38, 2.02, 28.45], [-6.85, 0.3, 28.15], [-5.36, 7.8, 26.63], [-3.92, 6.13, 26.24], [-8.32, 5.03, 37.78], [-6.85, 3.56, 37.53], [-8.32, 2.93, 35.99], [-8.32, 5.21, 35.68], [-6.85, 4.67, 34.08], [-8.32, 3.0, 33.8], [-6.85, 2.47, 32.23], [-6.85, 4.75, 31.91], [-8.32, 4.22, 30.34], [-6.85, 2.54, 30.03], [-6.85, 5.97, 28.47], [-8.33, 4.28, 28.12], [-6.91, 3.79, 26.52], [-5.34, 2.0, 26.28]], "largest_force_eV_per_A": 0.044}, "run_times": ["structure search with the learned potential PET-MAD and D3 (196 atoms): 170 s on 16 vCPUs (Intel Xeon).", "r²SCAN+rVV10 potentials and edges of a bulk crystal in our DFT code (4 atoms): 5 s on 16 vCPUs (AMD EPYC).", "HSE06 band edges of a bulk crystal in our DFT code (4 atoms): 14 s on 16 vCPUs (AMD EPYC).", "r²SCAN+rVV10 relaxation of a slab in our DFT code, 3 runs (84 to 196 atoms): 77 to 643 s each on 16 vCPUs (AMD EPYC, Intel Xeon).", "r²SCAN+rVV10 single point of a slab in our DFT code (196 atoms): 228 s on 60 vCPUs (Intel Xeon).", "r²SCAN+rVV10 single point of a slab in our DFT code, 2 runs (84 to 112 atoms): 146 to 232 s each on 16 vCPUs (AMD EPYC, Intel Xeon)."]}